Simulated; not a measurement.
{"series": "Ordered monolayers: R = biphenyl-4-yl; bare TiN(100); 4.48 molecules per nm²", "what_changes": "the head", "about": "These values are gathered from the members' own records, and the series may have further members that aren't given here. A pair of members is compared in the methods that have both. The methods disagree on it if two put it in opposite orders, each by more than any stated margin, and it's otherwise too close to tell if one is within that margin. Signs are counted likewise. A percentage is null where the mean size is within the margin. Agreement between methods doesn't show that they're right.", "quantities": [{"quantity": "the energy of the equation, per molecule, in eV", "methods_and_checks": ["Plane-wave PAW DFT in VASP 6.6.1, at 0 K with no vibrations. rev-vdW-DF2 relaxed the structures, and r²SCAN+rVV10, optB88-vdW and BEEF-vdW are single points on those. These calculations missed our marks against measured monolayers, as their changes of work function are off by 69 to 87%, mostly too negative, and their energies are unchecked. A second, harder search of 55 random layers found a packing over 0.1 eV lower for 3 of them, by up to 0.3 eV (16%). It moved their changes of work function, which depend strongly on the packing, by about 0.14 eV (12%) on average, and by up to 1.6 eV."], "members": [{"member": "R–COOH → RCOO* + ½ H₂", "rev-vdW-DF2": -2.95, "r²SCAN+rVV10": -3.26, "optB88-vdW": -3.39, "BEEF-vdW": -2.58}, {"member": "R–PO(OH)₂ → RPO₃H* + ½ H₂", "rev-vdW-DF2": -3.57, "r²SCAN+rVV10": -3.96, "optB88-vdW": -4.05, "BEEF-vdW": -2.77}, {"member": "R–SH → RS* + ½ H₂", "rev-vdW-DF2": -1.68, "r²SCAN+rVV10": -1.88, "optB88-vdW": -2.04, "BEEF-vdW": -1.1}], "agreement": {"margin": 0.1, "all methods": {"on_each_member's_sign": {"agree": 3, "disagree": 0}, "on_each_pair's_order": {"agree": 3, "disagree": 0}}, "r²SCAN+rVV10 against rev-vdW-DF2": {"on_each_member's_sign": {"agree": 3, "disagree": 0}, "on_each_pair's_order": {"agree": 3, "disagree": 0}, "mean_difference": -0.3, "mean_absolute_difference_as_percent_of_the_mean_size": 11.0, "mean_absolute_difference_in_changes_between_members_as_percent_of_their_mean_size": 10.1}, "optB88-vdW against rev-vdW-DF2": {"on_each_member's_sign": {"agree": 3, "disagree": 0}, "on_each_pair's_order": {"agree": 3, "disagree": 0}, "mean_difference": -0.427, "mean_absolute_difference_as_percent_of_the_mean_size": 15.6, "mean_absolute_difference_in_changes_between_members_as_percent_of_their_mean_size": 6.3}, "BEEF-vdW against rev-vdW-DF2": {"on_each_member's_sign": {"agree": 3, "disagree": 0}, "on_each_pair's_order": {"agree": 3, "disagree": 0}, "mean_difference": 0.583, "mean_absolute_difference_as_percent_of_the_mean_size": 21.3, "mean_absolute_difference_in_changes_between_members_as_percent_of_their_mean_size": 22.8}}}, {"quantity": "the change of work function, in eV", "methods_and_checks": ["Plane-wave PAW DFT in VASP 6.6.1, at 0 K with no vibrations. rev-vdW-DF2 relaxed the structures, and r²SCAN+rVV10, optB88-vdW and BEEF-vdW are single points on those. These calculations missed our marks against measured monolayers, as their changes of work function are off by 69 to 87%, mostly too negative, and their energies are unchecked. A second, harder search of 55 random layers found a packing over 0.1 eV lower for 3 of them, by up to 0.3 eV (16%). It moved their changes of work function, which depend strongly on the packing, by about 0.14 eV (12%) on average, and by up to 1.6 eV."], "members": [{"member": "R–COOH → RCOO* + ½ H₂", "rev-vdW-DF2": -0.21, "r²SCAN+rVV10": -0.09, "optB88-vdW": -0.17, "BEEF-vdW": -0.09}, {"member": "R–PO(OH)₂ → RPO₃H* + ½ H₂", "rev-vdW-DF2": -0.02, "r²SCAN+rVV10": 0.12, "optB88-vdW": 0.03, "BEEF-vdW": 0.13}, {"member": "R–SH → RS* + ½ H₂", "rev-vdW-DF2": 0.64, "r²SCAN+rVV10": 0.84, "optB88-vdW": 0.69, "BEEF-vdW": 0.8}], "agreement": {"margin": 0.3, "all methods": {"on_each_member's_sign": {"agree": 1, "disagree": 0, "too_close_to_tell": 2}, "on_each_pair's_order": {"agree": 2, "disagree": 0, "too_close_to_tell": 1}}, "r²SCAN+rVV10 against rev-vdW-DF2": {"on_each_member's_sign": {"agree": 1, "disagree": 0, "too_close_to_tell": 2}, "on_each_pair's_order": {"agree": 2, "disagree": 0, "too_close_to_tell": 1}, "mean_difference": 0.153, "mean_absolute_difference_as_percent_of_the_mean_size": null, "mean_absolute_difference_in_changes_between_members_as_percent_of_their_mean_size": 9.4}, "optB88-vdW against rev-vdW-DF2": {"on_each_member's_sign": {"agree": 1, "disagree": 0, "too_close_to_tell": 2}, "on_each_pair's_order": {"agree": 2, "disagree": 0, "too_close_to_tell": 1}, "mean_difference": 0.0467, "mean_absolute_difference_as_percent_of_the_mean_size": null, "mean_absolute_difference_in_changes_between_members_as_percent_of_their_mean_size": 1.2}, "BEEF-vdW against rev-vdW-DF2": {"on_each_member's_sign": {"agree": 1, "disagree": 0, "too_close_to_tell": 2}, "on_each_pair's_order": {"agree": 2, "disagree": 0, "too_close_to_tell": 1}, "mean_difference": 0.143, "mean_absolute_difference_as_percent_of_the_mean_size": null, "mean_absolute_difference_in_changes_between_members_as_percent_of_their_mean_size": 4.7}}}]}